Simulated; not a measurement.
{"material": "Pm-3n Nb₃Pt(110) on Fm-3m PbS(110)", "family": "metals on semiconductors and insulators", "design": {"substrate": "PbS", "film": "Nb3Pt", "fit": 1}, "method": "One abrupt interface between two stoichiometric slabs in vacuum, at 0 K, with the film strained to the substrate. Indices are on the axes of each space group's standard setting. Each crystal was relaxed beforehand in r²SCAN+rVV10 in VASP. The learned potential PET-MAD ranked its faces and endings, and with D3 chose the arrangement, and but for magnetic metals and some other magnets set the film's thinning and inner displacements and each slab's far face, which DFT holds as they are. r²SCAN+rVV10 in our DFT code (PAW, 480 eV, dipole correction) relaxed up to 6 Å on each side of the interface, and the same atoms of each slab alone, for up to three pairs of endings. The values are those of the pair with the highest work of separation less the cost of its two cuts, which is the potential's less what the bare slabs gain in DFT. Band edges are those of the unstrained bulk crystals in HSE06, plus any spin–orbit shift, lined up by the atoms' potentials in each slab's middle, and followed to the interface along any field there. The spin–orbit shifts of PbS are HSE06's own, on that build. They're how far the whole zone's edges move, against the mean potential, when the coupling is turned on.", "check_against_measurements": {"summary": "The barriers were compared with published measurements on 249 pairs, whatever face was measured and with a pair's two barriers related by its measured gap, and were 0.45 eV off for electrons and 0.53 for holes (root mean square), with the largest misses on wide gaps. Their differences between two substrates under one metal beat predicting none, though for electrons only narrowly without the gaps of over 5 eV, but those between two metals on one substrate didn't: they were 0.44 eV off against 0.38, though 70% of those measured at 0.2 eV or more had the right sign. The works were compared with those of 62 pairs, mostly from liquid drops on ceramics or glass and then raised by 28% (the median by which the solid metals' calculated surface energies exceed their liquids' measured surface tensions), and were 0.76 J/m² too high on average, most of all on nitrides, SiC and diamond, and their differences were worse than predicting none (1.04 against 0.54 J/m²). The dipole is unchecked. Where two metals' barriers were calculated to differ by 0.65 eV or more, the measured difference was typically a third of that, so a ranking of metals is the calculation's, and may not hold in real contacts. The 25 electron barriers that were calculated at 0.6 eV or less, with 1.5 eV or more for holes, were 0.5 eV too low on average. About a fifth of the library was added after this comparison: most of its magnets, ordered alloys and semimetals, every crystal of over 24 atoms, and those with Pr, Nd or a noble gas. Eleven electron barriers with those metals, seven of them Cr's, were then 0.77 eV off, or 0.43 without Cr on BN, which was 2.2 eV too low. Three more were stopped unfinished.", "properties": {"electron barrier": {"bar": "missed, with an error in a change of substrate of 0.63 eV, against a bar of 0.40 and 1.31 for predicting no change", "least_change_taken_as_resolved": "0.65 eV"}, "hole barrier": {"bar": "missed, with an error in a change of substrate of 0.80 eV, against a bar of 0.40 and 1.71 for predicting no change", "least_change_taken_as_resolved": "0.8 eV"}}, "failed": {"a barrier's change between two metals on one substrate": "an error of 0.44 eV, against a bar of 0.40 and 0.38 for predicting no change", "work of separation": "an error in a change of 1.04 J/m², against a bar of 0.45 and 0.54 for predicting no change"}}, "known_limit": "Against measurements of liquid metals on crystals with a gap, this method's works of separation did worse than predicting no change. They are those of ideal, clean faces, and can be many times the measured ones, above all on diamond, SiC and nitrides. Our DFT code often warns that a k-mesh, which is shifted off Γ, lacks the crystal's symmetry. For 107 bulk crystals with that warning, the HSE06 gaps were within 0.1 eV of VASP's. Its effect on the slabs is untested.", "warnings": ["Nothing tests how far the two crystals would react in time, or whether this interface could be grown. Other faces, endings or oxygen contents can give very different values."], "caution": "Some of these results are doubtful; see the notes after them.", "substrate": {"formula": "PbS", "space_group": "Fm-3m", "lattice_lengths_A": [5.944, 5.944, 5.944], "face": "(110)", "cells_in_the_ending": 1, "outer_planes_before_relaxing": "PbS, PbS at 2.1 Å", "on_the_relaxed_bare_face": "each element's outermost atom lies at a depth of 0.0 Å for Pb and 0.1 Å for S", "hse06_gap_eV": 0.3, "r2scan_rvv10_gap_without_spin_orbit_coupling_eV": 0.59, "spin_orbit_coupling_included": true, "bare_ionisation_energy_eV": 4.57, "bare_electron_affinity_eV": 4.27}, "film": {"formula": "Nb3Pt", "space_group": "Pm-3n", "lattice_lengths_A": [5.159, 5.159, 5.159], "face": "(110)", "cells_in_the_ending": 1, "outer_planes_before_relaxing": "Nb₂, Nb₂ at 0.9 Å, Pt₂ at 1.8 Å, Nb₂ at 2.7 Å", "on_the_relaxed_bare_face": "each element's outermost atom lies at a depth of 0.0 Å for Nb and 1.4 Å for Pt", "note": "The lattice lengths are the unstrained crystal's, and the bare levels the strained film's.", "bare_work_function_eV": 4.12}, "fit": "2 cells of Nb₃Pt(110) on 3 of PbS(110), with [1-10] along [1-1-2], in 75.0 Å² and 130 atoms; the film is strained by −0.2% and −0.2% in the plane and +0.4% along its normal", "values": {"electron_barrier_eV": null, "hole_barrier_eV": null, "work_of_separation_J_per_m2": 2.75, "shortest_distance_across_A": 2.44, "interface_dipole_eV": null}, "standard_errors": {"electron_barrier_eV": null, "hole_barrier_eV": null, "interface_dipole_eV": null}, "definitions": {"electron_barrier_eV": "The substrate's conduction edge less the Fermi level.", "hole_barrier_eV": "The Fermi level less the substrate's valence edge.", "work_of_separation_J_per_m2": "The energy to part the interface into two relaxed slabs, with the film still strained.", "shortest_distance_across_A": "The shortest distance between an atom of the substrate and one of the film.", "interface_dipole_eV": "How far joining raises the film's levels against the substrate's, from where a common vacuum level puts them.", "standard_errors": "Rough allowances for tied endings, a field in a slab, charge in r²SCAN's bands or a semimetal's gap on the k-mesh. They aren't statistical, and leave out the method's own error."}, "search": ["the learned potential PET-MAD, with D3's dispersion, relaxed 30 placings of 3 pairs of endings, and has a work of separation of 2.85 J/m² for this one", "PbS ends, before relaxing and in one cell of its face, in PbS, PbS at 2.1 Å", "Nb₃Pt ends, before relaxing and in one cell of its face, in Nb₂, Nb₂ at 0.9 Å, Pt₂ at 1.8 Å, Nb₂ at 2.7 Å"], "other_endings": null, "bonding": "shortest distance across 2.44 Å (Nb–S, the film's atom first); contacts within 1.17 times their covalent radii and 0.7 Å of both atoms' shortest: Nb–S 16.0 per nm² at 2.44–2.95 Å, Pt–S 1.3 per nm² at 2.53 Å, Nb–Pb 16.0 per nm² at 2.80–3.21 Å, Pt–Pb 4.0 per nm² at 3.03–3.07 Å", "structure": {"cell_A": [[4.203, 5.944, 0.0], [-8.407, 5.944, 0.0], [0.0, 0.0, 50.4]], "symbols": "Pb S Pb S Pb S Pb S Pb S Pb S Pb S Pb S Pb S Pb S Pb S Pb S Pb S Pb S Pb S Pb S Pb S Pb S Pb S Pb S Pb S Pb S Pb S Pb S Pb S Pb S Pb S Pb S Pb S Pb S Pb S Pb S Pb S Nb Nb Pt Pt Nb Nb Nb Nb Nb Nb Pt Pt Nb Nb Nb Nb Nb Nb Pt Pt Nb Nb Nb Nb Nb Nb Pt Pt Nb Nb Nb Nb Nb Nb Pt Pt Nb Nb Nb Nb Nb Nb Pt Pt Nb Nb Nb Nb Nb Nb Pt Pt Nb Nb Nb Nb Nb Nb Pt Pt Nb Nb Nb Nb", "substrate_atoms": 66, "positions_from_the_learned_potential_A": [[-4.2, 6.17, 7.09], [-4.21, 8.83, 7.16], [-2.1, 8.96, 9.01], [-2.1, 5.98, 8.94], [-4.2, 6.03, 11.31], [-4.2, 8.81, 11.34], [-2.1, 8.92, 13.33], [-2.1, 5.94, 13.33], [-4.2, 5.94, 15.43], [-4.2, 8.92, 15.43], [-2.1, 8.92, 17.54], [-2.1, 5.94, 17.54], [-4.2, 5.94, 19.64], [-4.2, 8.92, 19.64], [-2.1, 8.92, 21.74], [-2.1, 5.94, 21.74], [-4.24, 5.97, 23.94], [-4.27, 8.92, 24.06], [-2.06, 8.94, 25.88], [-2.11, 5.82, 25.86], [-6.13, 5.79, 28.72], [-3.8, 8.55, 28.26], [0.0, 0.22, 7.09], [-0.0, 2.88, 7.16], [2.1, 3.02, 9.01], [-6.3, 5.98, 8.94], [-0.0, 0.08, 11.31], [0.0, 2.87, 11.34], [2.1, 2.97, 13.33], [-6.3, 5.94, 13.33], [0.0, 0.0, 15.43], [-0.0, 2.97, 15.43], [-6.3, 8.92, 17.54], [-6.3, 5.94, 17.54], [0.0, 0.0, 19.64], [-0.0, 2.97, 19.64], [2.1, 2.97, 21.74], [-6.3, 5.94, 21.74], [4.17, 5.94, 24.04], [0.07, 2.96, 24.01], [2.14, 3.15, 26.1], [-6.28, 5.81, 25.92], [-1.25, 2.44, 28.67], [1.74, 3.47, 29.47], [0.0, 6.17, 7.09], [-0.0, 8.83, 7.16], [-2.1, 3.02, 9.01], [2.1, 5.98, 8.94], [-0.0, 6.03, 11.31], [0.0, 8.81, 11.34], [-2.1, 2.97, 13.33], [2.1, 5.94, 13.33], [-0.0, 5.94, 15.43], [-4.2, 2.97, 15.43], [-2.1, 2.97, 17.54], [2.1, 5.94, 17.54], [-0.0, 5.94, 19.64], [-4.2, 2.97, 19.64], [-2.1, 2.97, 21.74], [2.1, 5.94, 21.74], [0.05, 5.91, 23.97], [-0.04, 8.91, 23.81], [-2.15, 3.04, 25.73], [2.1, 5.87, 25.97], [-1.92, 5.98, 28.67], [-4.22, 3.27, 28.34], [-1.32, 3.02, 43.31], [1.71, 2.86, 43.3], [0.21, 0.73, 42.45], [0.18, 5.15, 42.45], [1.79, 7.44, 41.7], [2.79, 4.4, 41.69], [0.19, 2.94, 40.68], [-1.92, 4.43, 40.68], [0.74, 5.97, 39.86], [3.82, 5.87, 39.85], [2.29, 3.7, 38.9], [-1.93, 2.19, 38.91], [-0.34, 4.43, 38.01], [0.71, 1.46, 38.01], [2.28, 5.92, 37.1], [0.18, 7.41, 37.09], [-1.39, 2.95, 36.18], [1.76, 2.95, 36.18], [0.18, 0.72, 35.26], [0.18, 5.18, 35.26], [1.73, 7.42, 34.34], [2.85, 4.48, 34.41], [0.16, 2.92, 33.48], [-1.95, 4.43, 33.42], [0.65, 5.91, 32.57], [3.83, 5.97, 32.57], [2.33, 3.69, 31.94], [-1.89, 2.25, 31.66], [-0.28, 4.35, 30.72], [0.78, 1.49, 30.71], [2.21, 5.88, 29.98], [0.23, 7.42, 30.01], [-5.52, 5.99, 43.31], [-2.49, 5.83, 43.3], [-4.0, 3.7, 42.45], [-4.03, 8.12, 42.45], [-2.42, 10.41, 41.7], [-1.42, 7.38, 41.69], [-4.02, 5.92, 40.68], [-6.12, 7.4, 40.68], [-3.46, 8.94, 39.86], [-0.38, 8.84, 39.85], [-1.91, 6.68, 38.9], [-6.13, 5.17, 38.91], [-4.54, 7.41, 38.01], [-3.5, 4.43, 38.01], [-1.92, 8.89, 37.1], [-4.02, 10.38, 37.09], [-5.6, 5.92, 36.18], [-2.44, 5.92, 36.18], [-4.02, 3.69, 35.26], [-4.02, 8.15, 35.26], [-2.45, 10.34, 34.36], [-1.39, 7.43, 34.35], [-4.04, 5.91, 33.36], [-6.13, 7.38, 33.45], [-3.47, 8.83, 32.53], [-0.32, 8.93, 32.5], [-1.94, 6.62, 31.67], [-6.17, 5.18, 31.71], [-4.56, 7.45, 30.43], [-3.58, 4.51, 30.48], [-1.95, 8.89, 29.92], [-4.15, 10.3, 29.96]], "relaxed_positions_A": [[-4.2, 6.17, 7.09], [-4.21, 8.83, 7.16], [-2.1, 8.96, 9.01], [-2.1, 5.98, 8.94], [-4.2, 6.03, 11.31], [-4.2, 8.81, 11.34], [-2.1, 8.92, 13.33], [-2.1, 5.94, 13.33], [-4.2, 5.94, 15.43], [-4.2, 8.92, 15.43], [-2.1, 8.92, 17.54], [-2.1, 5.94, 17.54], [-4.2, 5.94, 19.64], [-4.2, 8.92, 19.64], [-2.1, 8.92, 21.74], [-2.1, 5.94, 21.74], [-4.28, 6.0, 23.86], [-4.28, 8.96, 24.02], [-2.04, 8.92, 25.78], [-2.14, 5.77, 25.76], [-6.06, 5.76, 28.63], [-3.8, 8.56, 28.07], [0.0, 0.22, 7.09], [-0.0, 2.88, 7.16], [2.1, 3.02, 9.01], [-6.3, 5.98, 8.94], [-0.0, 0.08, 11.31], [0.0, 2.87, 11.34], [2.1, 2.97, 13.33], [-6.3, 5.94, 13.33], [0.0, 0.0, 15.43], [0.0, 2.97, 15.43], [-6.3, 8.92, 17.54], [-6.3, 5.94, 17.54], [0.0, 0.0, 19.64], [0.0, 2.97, 19.64], [2.1, 2.97, 21.74], [-6.3, 5.94, 21.74], [4.13, 5.93, 24.16], [0.13, 2.99, 23.96], [2.11, 3.07, 26.17], [-6.27, 5.79, 25.8], [-1.16, 2.59, 28.52], [1.81, 3.39, 29.28], [0.0, 6.17, 7.09], [-0.0, 8.83, 7.16], [-2.1, 3.02, 9.01], [2.1, 5.98, 8.94], [-0.0, 6.03, 11.31], [0.0, 8.81, 11.34], [-2.1, 2.97, 13.33], [2.1, 5.94, 13.33], [0.0, 5.94, 15.43], [-4.2, 2.97, 15.43], [-2.1, 2.97, 17.54], [2.1, 5.94, 17.54], [0.0, 5.94, 19.64], [-4.2, 2.97, 19.64], [-2.1, 2.97, 21.74], [2.1, 5.94, 21.74], [-0.03, 5.92, 23.86], [-0.07, 8.9, 23.69], [-2.14, 3.03, 25.64], [2.2, 5.76, 26.65], [-1.91, 5.99, 28.55], [-4.17, 3.27, 28.1], [-1.29, 3.05, 43.14], [1.74, 2.89, 43.13], [0.23, 0.76, 42.28], [0.2, 5.19, 42.28], [1.81, 7.47, 41.53], [2.81, 4.44, 41.52], [0.21, 2.98, 40.51], [-1.9, 4.47, 40.51], [0.76, 6.01, 39.69], [3.84, 5.91, 39.68], [2.32, 3.74, 38.74], [-1.9, 2.23, 38.74], [-0.32, 4.47, 37.84], [0.73, 1.5, 37.84], [2.31, 5.96, 36.93], [0.2, 7.44, 36.93], [-1.37, 2.98, 36.01], [1.78, 2.98, 36.01], [0.21, 0.76, 35.1], [0.21, 5.21, 35.1], [1.76, 7.44, 34.18], [2.87, 4.52, 34.22], [0.17, 2.97, 33.28], [-1.9, 4.45, 33.18], [0.7, 5.94, 32.36], [3.87, 6.01, 32.35], [2.35, 3.84, 31.71], [-1.9, 2.18, 31.47], [-0.2, 4.44, 30.52], [0.79, 1.5, 30.5], [2.25, 5.85, 29.28], [0.3, 7.42, 29.74], [-5.5, 6.02, 43.14], [-2.47, 5.86, 43.13], [-3.97, 3.73, 42.28], [-4.0, 8.16, 42.28], [-2.4, 10.45, 41.53], [-1.39, 7.41, 41.52], [-4.0, 5.95, 40.51], [-6.1, 7.44, 40.51], [-3.44, 8.98, 39.69], [-0.36, 8.88, 39.68], [-1.89, 6.71, 38.74], [-6.11, 5.2, 38.74], [-4.52, 7.44, 37.84], [-3.47, 4.47, 37.84], [-1.9, 8.93, 36.93], [-4.0, 10.41, 36.93], [-5.57, 5.96, 36.01], [-2.42, 5.96, 36.01], [-4.0, 3.73, 35.1], [-4.0, 8.18, 35.1], [-2.43, 10.38, 34.2], [-1.35, 7.46, 34.2], [-3.99, 5.95, 33.18], [-6.11, 7.43, 33.2], [-3.47, 8.84, 32.35], [-0.28, 8.97, 32.32], [-1.86, 6.73, 31.53], [-6.17, 5.13, 31.58], [-4.54, 7.45, 30.25], [-3.59, 4.52, 30.26], [-1.91, 8.89, 29.7], [-4.11, 10.33, 29.77]], "largest_force_eV_per_A": 0.042}, "notes_on_the_results": {"warnings": ["Spin–orbit coupling may close or invert PbS's gap, so its edges may be out by a few tenths of an eV.", "The Fermi level has reached r²SCAN's own conduction band, whose carriers hold it back, so the barriers are less sure. The edges are read just behind the relaxed atoms.", "The joined cell has rearranged, moving an atom of Pb in PbS by 2.9 Å, and another search could end elsewhere.", "The comparison with measurements had no search of the whole zone, and took every spin–orbit shift from r²SCAN, so it doesn't test how the edges of PbS are found here."], "why_null": "Values of electron_barrier_eV, hole_barrier_eV, interface_dipole_eV and other_endings that aren't known to be sound are left out."}, "run_times": ["structure search with the learned potential PET-MAD and D3 (130 atoms): 540 s on 16 vCPUs (AMD EPYC).", "r²SCAN+rVV10 potentials and edges of a bulk crystal in our DFT code (2 atoms): 5 s on 16 vCPUs (AMD EPYC).", "HSE06 band edges of a bulk crystal in our DFT code (2 atoms): 8 s on 16 vCPUs (AMD EPYC).", "r²SCAN+rVV10 relaxation of a slab in our DFT code, 7 runs (64 to 130 atoms): 65 to 659 s each on 16 vCPUs (AMD EPYC).", "r²SCAN+rVV10 single point of a slab in our DFT code, 3 runs (130 atoms): 297 to 446 s each on 60 vCPUs (Intel Xeon).", "r²SCAN+rVV10 single point of a slab in our DFT code, 4 runs (64 to 66 atoms): 69 to 137 s each on 16 vCPUs (AMD EPYC).", "HSE06 band edges of PbS, at listed points and over the zone, in our DFT code (2 atoms): 9 s on 16 vCPUs (AMD EPYC).", "HSE06 band edges of PbS over the zone, without and with spin–orbit coupling, each started from r²SCAN, in our DFT code (2 atoms): 54 s on 16 vCPUs (Intel Xeon)."]}